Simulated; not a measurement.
{"material": "Pm-3n W(100) on R-3 CaMgC₂O₆(10-14)", "family": "metals on semiconductors and insulators", "design": {"substrate": "CaMgC2O6", "film": "W Pm-3n", "fit": 1}, "method": "One abrupt interface between two stoichiometric slabs in vacuum, at 0 K, with the film strained to the substrate. Indices are on the axes of each space group's standard setting. Each crystal was relaxed beforehand in r²SCAN+rVV10 in VASP. The learned potential PET-MAD ranked its faces and endings, and with D3 chose the arrangement, and but for magnetic metals and some other magnets set the film's thinning and inner displacements and each slab's far face, which DFT holds as they are. r²SCAN+rVV10 in our DFT code (PAW, 480 eV, dipole correction) relaxed up to 6 Å on each side of the interface, and the same atoms of each slab alone, for up to three pairs of endings. The values are those of the pair with the highest work of separation less the cost of its two cuts, which is the potential's less what the bare slabs gain in DFT. Band edges are those of the unstrained bulk crystals in HSE06, plus any spin–orbit shift from r²SCAN in VASP, lined up by the atoms' potentials in each slab's middle, and followed to the interface along any field there.", "check_against_measurements": {"summary": "The barriers were compared with published measurements on 249 pairs, whatever face was measured and with a pair's two barriers related by its measured gap, and were 0.45 eV off for electrons and 0.53 for holes (root mean square), with the largest misses on wide gaps. Their differences between two substrates under one metal beat predicting none, though for electrons only narrowly without the gaps of over 5 eV, but those between two metals on one substrate didn't: they were 0.44 eV off against 0.38, though 70% of those measured at 0.2 eV or more had the right sign. The works were compared with those of 62 pairs, mostly from liquid drops on ceramics or glass and then raised by 28% (the median by which the solid metals' calculated surface energies exceed their liquids' measured surface tensions), and were 0.76 J/m² too high on average, most of all on nitrides, SiC and diamond, and their differences were worse than predicting none (1.04 against 0.54 J/m²). The dipole is unchecked. Where two metals' barriers were calculated to differ by 0.65 eV or more, the measured difference was typically a third of that, so a ranking of metals is the calculation's, and may not hold in real contacts. The 25 electron barriers that were calculated at 0.6 eV or less, with 1.5 eV or more for holes, were 0.5 eV too low on average. About a fifth of the library was added after this comparison: most of its magnets, ordered alloys and semimetals, every crystal of over 24 atoms, and those with Pr, Nd or a noble gas. Eleven electron barriers with those metals, seven of them Cr's, were then 0.77 eV off, or 0.43 without Cr on BN, which was 2.2 eV too low. Three more were stopped unfinished.", "properties": {"electron barrier": {"bar": "missed, with an error in a change of substrate of 0.63 eV, against a bar of 0.40 and 1.31 for predicting no change", "least_change_taken_as_resolved": "0.65 eV"}, "hole barrier": {"bar": "missed, with an error in a change of substrate of 0.80 eV, against a bar of 0.40 and 1.71 for predicting no change", "least_change_taken_as_resolved": "0.8 eV"}}, "failed": {"a barrier's change between two metals on one substrate": "an error of 0.44 eV, against a bar of 0.40 and 0.38 for predicting no change", "work of separation": "an error in a change of 1.04 J/m², against a bar of 0.45 and 0.54 for predicting no change"}}, "known_limit": "Against measurements of liquid metals on crystals with a gap, this method's works of separation did worse than predicting no change. They are those of ideal, clean faces, and can be many times the measured ones, above all on diamond, SiC and nitrides. Our DFT code often warns that a k-mesh, which is shifted off Γ, lacks the crystal's symmetry. For 107 bulk crystals with that warning, the HSE06 gaps were within 0.1 eV of VASP's. Its effect on the slabs is untested.", "warnings": ["Nothing tests how far the two crystals would react in time, or whether this interface could be grown. Other faces, endings or oxygen contents can give very different values."], "substrate": {"formula": "CaMgC2O6", "space_group": "R-3", "lattice_lengths_A": [4.799, 4.799, 15.788], "face": "(10-14)", "cells_in_the_ending": 1, "outer_planes_before_relaxing": "O₂, CaMgC₂O₂ at 0.9 Å, O₂ at 1.7 Å, O₂ at 3.0 Å", "on_the_relaxed_bare_face": "each element's outermost atom lies at a depth of 0.0 Å for O, 0.6 Å for C, 0.8 Å for Ca and 0.9 Å for Mg", "hse06_gap_eV": 7.2, "r2scan_rvv10_gap_without_spin_orbit_coupling_eV": 5.84, "spin_orbit_coupling_included": false, "bare_ionisation_energy_eV": 7.97, "bare_electron_affinity_eV": 0.77}, "film": {"formula": "W", "space_group": "Pm-3n", "lattice_lengths_A": [5.037, 5.037, 5.037], "face": "(100)", "cells_in_the_ending": 1, "outer_planes_before_relaxing": "W, W₃ at 1.3 Å, W at 2.5 Å", "note": "The lattice lengths are the unstrained crystal's, and the bare levels the strained film's.", "bare_work_function_eV": 4.27}, "fit": "3 cells of W(100) on 2 of CaMgC₂O₆(10-14), with [010] along [1-210], in 73.4 Å² and 200 atoms; the film is strained by +1.1% and −4.7% in the plane and +1.3% along its normal", "values": {"electron_barrier_eV": 2.61, "hole_barrier_eV": 4.58, "work_of_separation_J_per_m2": 0.97, "shortest_distance_across_A": 2.14, "interface_dipole_eV": 0.89}, "standard_errors": {}, "definitions": {"electron_barrier_eV": "The substrate's conduction edge less the Fermi level.", "hole_barrier_eV": "The Fermi level less the substrate's valence edge.", "work_of_separation_J_per_m2": "The energy to part the interface into two relaxed slabs, with the film still strained.", "shortest_distance_across_A": "The shortest distance between an atom of the substrate and one of the film.", "interface_dipole_eV": "How far joining raises the film's levels against the substrate's, from where a common vacuum level puts them."}, "search": ["the learned potential PET-MAD, with D3's dispersion, relaxed 32 placings of 2 pairs of endings, and has a work of separation of 1.00 J/m² for this one", "CaMgC₂O₆ ends, before relaxing and in one cell of its face, in O₂, CaMgC₂O₂ at 0.9 Å, O₂ at 1.7 Å, O₂ at 3.0 Å", "W ends, before relaxing and in one cell of its face, in W, W₃ at 1.3 Å, W at 2.5 Å"], "other_endings": ["in the same DFT with W ending in W₃, W at 1.3 Å, W₃ at 2.5 Å, which ranks 0.05 J/m² behind: electron barrier 2.34 eV, hole barrier 4.86 eV, dipole +2.10 eV and work of separation 0.86 J/m², with a bare work function of 5.20 eV for W and W–O nearest across (its joined cell's furthest atom, of O, moved 1.05 Å)"], "bonding": "shortest distance across 2.14 Å (W–O, the film's atom first); contacts within 1.17 times their covalent radii and 0.7 Å of both atoms' shortest: W–O 4.1 per nm² at 2.14–2.22 Å, W–Ca 4.1 per nm² at 3.66–3.89 Å", "structure": {"cell_A": [[4.799, 0.0, 0.0], [0.0, 15.284, 0.0], [0.0, 0.0, 46.08]], "symbols": "O O C O Ca Mg O C O O O O C O Ca Mg O C O O O O C O Ca Mg O C O O O O C O Ca Mg O C O O O O C O Ca Mg O C O O O O C O Ca Mg O C O O O O C O Ca Mg O C O O O O C O Ca Mg O C O O O O C O Ca Mg O C O O O O C O Ca Mg O C O O O O C O Ca Mg O C O O O O C O Ca Mg O C O O O O C O Ca Mg O C O O O O C O Ca Mg O C O O W W W W W W W W W W W W W W W W W W W W W W W W W W W W W W W W W W W W W W W W W W W W W W W W W W W W W W W W W W W W", "substrate_atoms": 140, "positions_from_the_learned_potential_A": [[1.96, 5.86, 7.1], [3.33, 2.17, 7.24], [2.48, 6.81, 7.75], [1.22, 2.72, 7.77], [0.04, 4.79, 7.89], [0.03, 1.05, 8.01], [3.77, 6.94, 7.78], [2.5, 2.84, 7.93], [1.75, 7.63, 8.44], [2.93, 3.7, 8.8], [4.31, 1.31, 9.94], [0.77, 5.15, 10.09], [0.02, 2.21, 10.7], [3.53, 5.79, 10.71], [2.37, 0.21, 10.73], [2.41, 4.05, 10.74], [1.29, 2.31, 10.79], [0.0, 5.87, 10.83], [4.05, 2.96, 11.4], [0.52, 6.71, 11.65], [1.89, 4.35, 12.73], [3.17, 0.5, 12.98], [2.4, 5.22, 13.54], [1.12, 1.14, 13.59], [4.8, 3.23, 13.62], [4.8, 7.05, 13.62], [3.68, 5.32, 13.65], [2.4, 1.24, 13.71], [1.63, 5.96, 14.26], [2.91, 2.11, 14.51], [4.29, 7.36, 15.6], [0.77, 3.51, 15.84], [4.8, 0.59, 16.4], [3.52, 4.15, 16.45], [2.4, 6.24, 16.48], [2.4, 2.42, 16.48], [1.28, 0.69, 16.51], [4.8, 4.25, 16.57], [4.03, 1.33, 17.12], [0.51, 5.12, 17.37], [1.89, 2.74, 18.46], [3.17, 6.53, 18.71], [2.4, 3.61, 19.26], [1.12, 7.17, 19.32], [4.8, 1.61, 19.35], [4.8, 5.44, 19.35], [3.68, 3.7, 19.38], [2.4, 7.27, 19.43], [1.63, 4.34, 19.99], [2.91, 0.49, 20.23], [4.3, 5.79, 21.36], [0.78, 1.89, 21.61], [0.03, 6.62, 22.19], [3.54, 2.51, 22.24], [2.44, 4.61, 22.15], [2.41, 0.78, 22.23], [1.31, 6.66, 22.32], [0.01, 2.63, 22.32], [4.09, 7.36, 22.93], [0.52, 3.54, 23.09], [1.8, 1.25, 24.26], [3.11, 4.92, 24.5], [2.37, 2.06, 25.05], [1.09, 5.47, 25.29], [4.78, 0.05, 25.25], [4.74, 3.83, 25.0], [3.65, 2.11, 25.17], [2.35, 5.75, 25.11], [1.63, 2.84, 25.78], [2.76, 6.87, 25.53], [1.96, 13.5, 7.1], [3.33, 9.82, 7.24], [2.48, 14.45, 7.75], [1.22, 10.36, 7.77], [0.04, 12.43, 7.89], [0.03, 8.69, 8.01], [3.77, 14.59, 7.78], [2.5, 10.48, 7.93], [1.75, 15.28, 8.44], [2.93, 11.34, 8.8], [4.31, 8.95, 9.94], [0.77, 12.79, 10.09], [0.02, 9.85, 10.7], [3.53, 13.43, 10.71], [2.37, 7.85, 10.73], [2.41, 11.69, 10.74], [1.29, 9.96, 10.79], [0.0, 13.51, 10.83], [4.05, 10.6, 11.4], [0.52, 14.35, 11.65], [1.89, 11.99, 12.73], [3.17, 8.14, 12.98], [2.4, 12.86, 13.54], [1.12, 8.78, 13.59], [4.8, 10.87, 13.62], [4.8, 14.69, 13.62], [3.68, 12.96, 13.65], [2.4, 8.88, 13.71], [1.63, 13.6, 14.26], [2.91, 9.75, 14.51], [4.29, 15.01, 15.6], [0.77, 11.16, 15.84], [4.8, 8.23, 16.4], [3.52, 11.8, 16.45], [2.4, 13.89, 16.48], [2.4, 10.06, 16.48], [1.28, 8.33, 16.51], [4.8, 11.89, 16.57], [4.03, 8.97, 17.12], [0.51, 12.76, 17.37], [1.89, 10.38, 18.46], [3.17, 14.17, 18.71], [2.4, 11.25, 19.26], [1.12, 14.81, 19.32], [4.8, 9.26, 19.35], [4.8, 13.08, 19.35], [3.68, 11.35, 19.38], [2.4, 14.91, 19.43], [1.63, 11.99, 19.99], [2.91, 8.14, 20.23], [4.3, 13.43, 21.38], [0.79, 9.56, 21.55], [0.01, 14.26, 22.23], [3.53, 10.16, 22.16], [2.41, 12.23, 22.12], [2.44, 8.39, 22.16], [1.29, 14.33, 22.36], [0.0, 10.27, 22.26], [4.05, 14.97, 22.98], [0.49, 11.16, 23.07], [1.77, 8.86, 24.0], [2.97, 12.37, 24.52], [2.32, 9.56, 24.88], [0.92, 13.05, 25.1], [0.09, 7.64, 25.29], [4.71, 11.32, 24.98], [3.58, 9.65, 25.04], [2.19, 13.19, 25.08], [1.53, 10.18, 25.74], [2.66, 14.28, 25.63], [4.49, 4.12, 38.98], [3.3, 6.65, 38.79], [0.89, 6.67, 38.79], [2.08, 4.12, 37.9], [2.09, 6.67, 36.42], [4.49, 5.38, 36.44], [4.49, 2.85, 36.44], [2.09, 4.12, 35.23], [4.49, 4.12, 33.92], [3.29, 6.66, 33.92], [0.89, 6.67, 33.92], [2.08, 4.12, 32.65], [2.08, 6.66, 31.37], [4.47, 5.38, 31.35], [4.48, 2.86, 31.36], [2.06, 4.11, 30.09], [4.42, 4.11, 28.67], [3.27, 6.67, 28.89], [0.86, 6.66, 28.91], [1.99, 4.03, 27.58], [4.49, 14.31, 38.98], [3.3, 1.56, 38.79], [0.89, 1.58, 38.79], [2.08, 14.31, 37.9], [2.09, 1.57, 36.42], [4.49, 0.29, 36.44], [4.49, 13.04, 36.44], [2.09, 14.31, 35.23], [4.49, 14.31, 33.92], [3.29, 1.57, 33.92], [0.89, 1.57, 33.92], [2.09, 14.31, 32.68], [2.09, 1.58, 31.39], [4.5, 0.29, 31.38], [4.5, 13.04, 31.39], [2.12, 14.31, 30.17], [4.56, 14.31, 28.75], [3.31, 1.54, 28.92], [0.89, 1.57, 28.93], [2.2, 14.3, 27.71], [4.49, 9.21, 38.98], [3.3, 11.75, 38.79], [0.89, 11.77, 38.79], [2.08, 9.21, 37.9], [2.09, 11.76, 36.42], [4.49, 10.48, 36.44], [4.49, 7.95, 36.44], [2.09, 9.21, 35.23], [4.49, 9.21, 33.92], [3.29, 11.76, 33.92], [0.89, 11.76, 33.92], [2.09, 9.21, 32.67], [2.1, 11.76, 31.4], [4.49, 10.47, 31.38], [4.48, 7.94, 31.36], [2.08, 9.22, 30.13], [4.49, 9.21, 28.72], [3.32, 11.77, 28.94], [0.91, 11.77, 28.96], [2.08, 9.3, 27.66]], "relaxed_positions_A": [[1.96, 5.86, 7.1], [3.33, 2.17, 7.24], [2.48, 6.81, 7.75], [1.22, 2.72, 7.77], [0.04, 4.79, 7.89], [0.03, 1.05, 8.01], [3.77, 6.94, 7.78], [2.5, 2.84, 7.93], [1.75, 7.63, 8.44], [2.93, 3.7, 8.8], [4.31, 1.31, 9.94], [0.77, 5.15, 10.09], [0.02, 2.21, 10.7], [3.53, 5.79, 10.71], [2.37, 0.21, 10.73], [2.41, 4.05, 10.74], [1.29, 2.31, 10.79], [0.0, 5.87, 10.83], [4.05, 2.96, 11.4], [0.52, 6.71, 11.65], [1.89, 4.35, 12.73], [3.17, 0.5, 12.98], [2.4, 5.22, 13.54], [1.12, 1.14, 13.59], [4.8, 3.23, 13.62], [4.8, 7.05, 13.62], [3.68, 5.32, 13.65], [2.4, 1.24, 13.71], [1.63, 5.96, 14.26], [2.91, 2.11, 14.51], [4.29, 7.36, 15.6], [0.77, 3.51, 15.84], [4.8, 0.59, 16.4], [3.52, 4.15, 16.45], [2.4, 6.24, 16.48], [2.4, 2.42, 16.48], [1.28, 0.69, 16.51], [4.8, 4.25, 16.57], [4.03, 1.33, 17.12], [0.51, 5.12, 17.37], [1.89, 2.74, 18.46], [3.17, 6.53, 18.71], [2.4, 3.61, 19.26], [1.12, 7.17, 19.32], [4.8, 1.61, 19.35], [4.8, 5.44, 19.35], [3.68, 3.7, 19.38], [2.4, 7.27, 19.43], [1.63, 4.34, 19.99], [2.91, 0.49, 20.23], [4.28, 5.78, 21.33], [0.76, 1.87, 21.59], [0.03, 6.62, 22.13], [3.51, 2.5, 22.2], [2.44, 4.6, 22.19], [2.39, 0.77, 22.28], [1.32, 6.67, 22.22], [-0.01, 2.62, 22.29], [4.11, 7.38, 22.87], [0.49, 3.52, 23.06], [1.78, 1.26, 24.28], [3.13, 4.92, 24.45], [2.38, 2.1, 25.04], [1.06, 5.51, 25.07], [4.76, 0.05, 25.28], [4.75, 3.84, 25.02], [3.65, 2.13, 25.11], [2.33, 5.79, 24.98], [1.66, 2.91, 25.76], [2.72, 6.91, 25.39], [1.96, 13.5, 7.1], [3.33, 9.82, 7.24], [2.48, 14.45, 7.75], [1.22, 10.36, 7.77], [0.04, 12.43, 7.89], [0.03, 8.69, 8.01], [3.77, 14.59, 7.78], [2.5, 10.48, 7.93], [1.75, 15.28, 8.44], [2.93, 11.34, 8.8], [4.31, 8.95, 9.94], [0.77, 12.79, 10.09], [0.02, 9.85, 10.7], [3.53, 13.43, 10.71], [2.37, 7.85, 10.73], [2.41, 11.69, 10.74], [1.29, 9.96, 10.79], [0.0, 13.51, 10.83], [4.05, 10.6, 11.4], [0.52, 14.35, 11.65], [1.89, 11.99, 12.73], [3.17, 8.14, 12.98], [2.4, 12.86, 13.54], [1.12, 8.78, 13.59], [4.8, 10.87, 13.62], [4.8, 14.69, 13.62], [3.68, 12.96, 13.65], [2.4, 8.88, 13.71], [1.63, 13.6, 14.26], [2.91, 9.75, 14.51], [4.29, 15.01, 15.6], [0.77, 11.16, 15.84], [4.8, 8.23, 16.4], [3.52, 11.8, 16.45], [2.4, 13.89, 16.48], [2.4, 10.06, 16.48], [1.28, 8.33, 16.51], [4.8, 11.89, 16.57], [4.03, 8.97, 17.12], [0.51, 12.76, 17.37], [1.89, 10.38, 18.46], [3.17, 14.17, 18.71], [2.4, 11.25, 19.26], [1.12, 14.81, 19.32], [4.8, 9.26, 19.35], [4.8, 13.08, 19.35], [3.68, 11.35, 19.38], [2.4, 14.91, 19.43], [1.63, 11.99, 19.99], [2.91, 8.14, 20.23], [4.27, 13.42, 21.37], [0.8, 9.62, 21.52], [-0.01, 14.24, 22.22], [3.53, 10.16, 22.11], [2.38, 12.21, 22.19], [2.44, 8.41, 22.15], [1.27, 14.32, 22.33], [-0.0, 10.29, 22.26], [4.03, 14.95, 22.98], [0.44, 11.16, 23.1], [1.74, 8.88, 23.93], [2.94, 12.34, 24.52], [2.27, 9.52, 24.87], [0.89, 13.06, 25.06], [0.09, 7.64, 25.25], [4.66, 11.32, 25.11], [3.53, 9.63, 25.03], [2.16, 13.18, 25.08], [1.45, 10.02, 25.78], [2.65, 14.24, 25.66], [4.54, 4.12, 39.03], [3.36, 6.66, 38.84], [0.94, 6.67, 38.85], [2.14, 4.12, 37.95], [2.14, 6.67, 36.48], [4.54, 5.38, 36.49], [4.54, 2.85, 36.49], [2.14, 4.12, 35.29], [4.54, 4.12, 33.98], [3.34, 6.67, 33.98], [0.94, 6.67, 33.98], [2.14, 4.12, 32.7], [2.13, 6.66, 31.44], [4.53, 5.39, 31.38], [4.54, 2.85, 31.4], [2.12, 4.12, 30.16], [4.5, 4.11, 28.74], [3.31, 6.67, 28.9], [0.93, 6.67, 28.91], [2.08, 4.04, 27.63], [4.54, 14.31, 39.03], [3.36, 1.56, 38.84], [0.94, 1.58, 38.85], [2.14, 14.31, 37.95], [2.14, 1.57, 36.48], [4.54, 0.29, 36.49], [4.54, 13.04, 36.49], [2.14, 14.31, 35.29], [4.54, 14.31, 33.98], [3.34, 1.57, 33.98], [0.94, 1.57, 33.98], [2.15, 14.31, 32.73], [2.15, 1.58, 31.45], [4.55, 0.3, 31.4], [4.56, 13.04, 31.42], [2.17, 14.31, 30.25], [4.6, 14.31, 28.8], [3.34, 1.56, 28.93], [0.96, 1.56, 28.93], [2.23, 14.31, 27.76], [4.54, 9.21, 39.03], [3.36, 11.75, 38.84], [0.94, 11.77, 38.85], [2.14, 9.21, 37.95], [2.14, 11.76, 36.48], [4.54, 10.48, 36.49], [4.54, 7.95, 36.49], [2.14, 9.21, 35.29], [4.54, 9.21, 33.98], [3.34, 11.76, 33.98], [0.94, 11.76, 33.98], [2.14, 9.21, 32.72], [2.15, 11.76, 31.46], [4.55, 10.48, 31.41], [4.54, 7.94, 31.39], [2.14, 9.21, 30.21], [4.54, 9.22, 28.79], [3.36, 11.78, 28.94], [0.98, 11.78, 28.95], [2.13, 9.3, 27.73]], "largest_force_eV_per_A": 0.192}, "run_times": ["structure search with the learned potential PET-MAD and D3 (200 atoms): 904 s on 16 vCPUs (AMD EPYC).", "r²SCAN+rVV10 potentials and edges of a bulk crystal in our DFT code (10 atoms): 6 s on 16 vCPUs (AMD EPYC).", "HSE06 band edges of a bulk crystal in our DFT code (10 atoms): 7 s on 16 vCPUs (Intel Xeon).", "r²SCAN+rVV10 relaxation of a slab in our DFT code, 6 runs (60 to 200 atoms): 83 to 2,946 s each on 16 vCPUs (AMD EPYC, Intel Xeon).", "r²SCAN+rVV10 single point of a slab in our DFT code, 2 runs (200 atoms): 286 to 383 s each on 60 vCPUs (Intel Xeon).", "r²SCAN+rVV10 single point of a slab in our DFT code, 3 runs (60 to 140 atoms): 45 to 105 s each on 16 vCPUs (AMD EPYC)."]}